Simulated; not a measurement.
{"material": "amorphous Si₆₇Y₃₃ oxynitride with 29% N", "family": "silicate, aluminate and oxynitride glasses", "design": {"Al": 0, "Mg": 0, "Sr": 0, "La": 0, "Y": 33, "Sc": 0, "Ta": 0, "Ti": 0, "nitrogen": 29}, "nominal_atomic_percent": {"Si": 25.74, "Y": 12.68, "O": 43.72, "N": 17.86}, "method": "One small cell of this glass, which a learned potential quenched from the melt. r²SCAN in the DFT code relaxed the atoms without spin, in a cell whose volume the potential had set, and HSE06 was run on the result. A gap lies between a cell's highest filled and lowest empty levels at Γ, so tail and defect states count. The formation energy is from the elements' crystals and O₂ and N₂ molecules, with no correction. The quench is many orders of magnitude faster than any real melt's, and the glass has no hydrogen or pores, so a deposited film may be denser or lighter. This composition may crystallise, unmix or lose nitrogen when it is really melted.", "check_against_measurements": "None of these values has been checked against measurements.", "atoms_in_the_cell": {"N": 14, "O": 36, "Si": 21, "Y": 10}, "shows_crystalline_order": false, "formation_energy_ev_per_atom": -2.627, "r2scan_gap_ev": 3.592, "hse06_gap_ev": 4.51, "relaxation": {"converged": true, "steps": 12, "energy_change_ev": -0.167, "largest_force_left_ev_per_angstrom": 0.021}, "structure_from_the_learned_potential": {"cubic_cell_side_angstrom": 10.191, "positions_angstrom": {"N": [[3.271, 0.984, 9.025], [7.027, 0.444, 5.455], [2.038, 4.889, 6.259], [3.141, 9.671, 7.022], [8.414, 3.443, 2.173], [7.936, 5.786, 3.584], [4.284, 9.893, 4.624], [0.235, 3.88, 4.455], [0.943, 9.545, 8.949], [3.005, 7.312, 5.597], [5.0, 1.942, 6.992], [8.783, 8.739, 4.121], [5.856, 5.437, 5.524], [0.176, 6.633, 5.104]], "O": [[0.449, 8.708, 1.385], [3.516, 8.398, 9.341], [7.9, 7.144, 5.964], [2.061, 5.796, 3.414], [6.341, 9.77, 2.919], [3.996, 5.572, 7.803], [9.938, 1.482, 0.816], [2.477, 2.046, 6.292], [4.414, 2.382, 1.5], [7.71, 8.029, 1.807], [7.583, 2.784, 6.628], [1.693, 7.027, 7.943], [8.715, 9.421, 9.998], [2.991, 8.098, 1.653], [5.438, 8.258, 0.891], [5.607, 4.016, 9.184], [5.605, 4.438, 2.979], [9.396, 1.088, 4.266], [4.236, 6.086, 0.204], [9.485, 4.928, 6.952], [3.609, 3.062, 3.997], [10.118, 5.499, 2.072], [5.907, 1.963, 3.729], [3.024, 3.808, 9.637], [7.331, 1.392, 0.847], [9.344, 9.877, 6.666], [1.577, 3.333, 2.32], [5.598, 7.109, 3.296], [7.03, 0.816, 8.271], [8.709, 3.019, 9.472], [5.372, 8.059, 6.459], [6.742, 6.451, 8.049], [7.816, 5.572, 0.609], [2.022, 0.462, 2.295], [1.559, 8.496, 3.728], [9.607, 7.26, 9.347]], "Si": [[3.985, 8.761, 5.833], [6.226, 8.25, 2.356], [6.345, 6.765, 6.481], [5.743, 0.361, 4.266], [3.963, 7.647, 0.471], [1.764, 7.045, 4.436], [8.58, 2.472, 0.835], [8.748, 7.106, 4.508], [6.202, 5.676, 3.878], [4.187, 4.845, 9.306], [0.942, 4.634, 3.032], [0.428, 4.945, 5.795], [1.836, 9.057, 2.255], [3.488, 1.164, 7.241], [2.687, 6.256, 6.982], [10.19, 8.642, 9.989], [8.668, 10.047, 5.175], [8.517, 5.118, 1.995], [2.631, 9.584, 8.652], [6.609, 1.445, 6.818], [4.846, 2.972, 2.941]], "Y": [[7.418, 7.46, 9.903], [8.702, 10.011, 2.111], [1.701, 1.874, 4.159], [8.251, 3.045, 4.391], [2.159, 2.154, 0.601], [5.453, 1.855, 9.717], [4.027, 3.843, 6.022], [9.223, 0.896, 8.646], [7.741, 4.434, 8.187], [10.052, 7.75, 7.219]]}}, "structure_relaxed_by_dft": {"cubic_cell_side_angstrom": 10.191, "positions_angstrom": {"N": [[3.273, 0.994, 9.009], [6.936, 0.31, 5.493], [1.989, 4.86, 6.375], [3.109, 9.65, 7.018], [8.425, 3.485, 2.211], [7.985, 5.808, 3.618], [4.224, 9.878, 4.603], [0.366, 3.862, 4.373], [0.952, 9.577, 8.941], [2.995, 7.278, 5.623], [4.968, 1.919, 6.996], [8.849, 8.751, 4.167], [5.927, 5.419, 5.569], [0.21, 6.597, 5.146]], "O": [[0.443, 8.685, 1.364], [3.583, 8.459, 9.375], [7.947, 7.183, 6.025], [2.13, 5.787, 3.415], [6.348, 9.744, 2.938], [3.997, 5.594, 7.792], [9.934, 1.598, 0.726], [2.452, 2.021, 6.281], [4.432, 2.412, 1.502], [7.739, 8.047, 1.814], [7.564, 2.61, 6.674], [1.747, 7.088, 8.007], [8.73, 9.46, 10.048], [2.974, 8.066, 1.653], [5.45, 8.205, 0.924], [5.58, 4.02, 9.158], [5.661, 4.409, 3.028], [9.262, 1.123, 4.22], [4.201, 6.073, 0.191], [9.301, 4.579, 6.61], [3.634, 3.073, 4.011], [10.171, 5.526, 2.071], [5.894, 1.92, 3.739], [2.985, 3.82, 9.587], [7.348, 1.388, 0.885], [9.349, 10.057, 6.654], [1.663, 3.36, 2.242], [5.639, 7.09, 3.332], [6.927, 0.694, 8.312], [8.508, 3.056, 9.476], [5.37, 8.07, 6.429], [6.722, 6.456, 8.063], [7.858, 5.638, 0.653], [1.986, 0.434, 2.273], [1.555, 8.46, 3.731], [9.59, 7.35, 9.205]], "Si": [[3.953, 8.748, 5.818], [6.253, 8.227, 2.375], [6.372, 6.803, 6.499], [5.701, 0.332, 4.271], [3.97, 7.635, 0.477], [1.79, 7.01, 4.44], [8.542, 2.523, 0.861], [8.788, 7.114, 4.57], [6.244, 5.659, 3.916], [4.158, 4.846, 9.285], [1.024, 4.638, 2.971], [0.447, 4.885, 5.748], [1.821, 9.023, 2.252], [3.467, 1.147, 7.231], [2.656, 6.251, 7.025], [10.188, 8.675, 9.966], [8.603, 10.083, 5.178], [8.564, 5.155, 2.029], [2.649, 9.589, 8.668], [6.538, 1.324, 6.838], [4.872, 2.957, 2.958]], "Y": [[7.454, 7.468, 9.891], [8.688, 10.031, 2.14], [1.771, 1.87, 4.141], [8.369, 3.197, 4.524], [2.134, 2.162, 0.545], [5.451, 1.856, 9.729], [4.005, 3.838, 6.047], [9.094, 0.965, 8.672], [7.647, 4.396, 8.05], [0.055, 8.014, 7.158]]}}, "run_times": ["a learned potential's quench at 7 K/ps in LAMMPS, 4 melts to a run, 4 runs (398 to 401 atoms): 3,495 to 5,015 s each on 4 vCPUs (AMD EPYC, Intel Xeon).", "a learned potential's quench of 6 small cells in LAMMPS (78 atoms): 282 s on 4 vCPUs (AMD EPYC).", "r²SCAN relaxation, 6 runs (78 to 81 atoms): 30 to 42 s each on 16 vCPUs (AMD EPYC, Intel Xeon).", "r²SCAN single point, 6 runs (78 to 81 atoms): 6 to 10 s each on 16 vCPUs (AMD EPYC, Intel Xeon).", "HSE06 single point, 6 runs (78 to 81 atoms): 12 to 32 s each on 16 vCPUs (AMD EPYC, Intel Xeon)."]}